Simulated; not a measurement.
{"formula": "MgAl4O7", "space_group": "C2/c", "property": "lattice thermal conductivity", "of": {"temperature_K": 300}, "method": {"name": "harmonic phonons by finite displacements in r²SCAN", "program": "Our DFT code for the forces and phonopy 4.13 for the interpolation, with our own scripts for the force constants and sums", "known_error": "In our tests of r²SCAN, 11 of 136 crystals with a measured structure had an imaginary mode, and in 7 crystals whose lowest mode was at 20i to 73i cm⁻¹, VASP's lay within 9 cm⁻¹ of it."}, "notes": ["Wavevectors q are in the reciprocal axes of the conventional cell.", "The remaining notes are on the crystal's structure and ground state.", "The gap in r²SCAN is typically 20 to 30% too narrow, by our tests."], "caution": "Some of these results are doubtful; see the notes after them.", "structure": {"cell": {"a": 12.331, "b": 8.648, "c": 5.273, "beta": 105.94}, "sites": [["Mg", "4e", 0, 0.2132, 0.25], ["Al", "8f", 0.1203, 0.4377, 0.7106], ["Al", "8f", 0.1509, 0.0832, 0.8284], ["O", "4e", 0, 0.4599, 0.25], ["O", "8f", 0.1067, 0.2442, 0.6259], ["O", "8f", 0.1078, 0.0786, 0.12], ["O", "8f", 0.1988, 0.4428, 0.0522]], "relaxed_in": "r²SCAN", "starting_structure": "a guess, made by putting other elements into another crystal's structure, and relaxing or resizing it with learned potentials"}, "values": {"conductivity_W_per_m_K": null}, "ground_state": {"method": "r²SCAN", "program": "our DFT code", "energy_above_hull_meV_per_atom": 54, "magnetic_order": "none"}, "notes_on_the_results": {"notes": ["No conductivity was calculated, since the Boltzmann equation needs every phonon to be real.", "There are imaginary modes at 1 of the 7 wavevectors that were calculated. The lowest calculated mode is 29i cm⁻¹ at q = (2/5, 0, −1/5). It has 65% of its kinetic energy on O and 32% on Al. O moves furthest. So the crystal would distort at 0 K, unless zero-point motion prevents it. Heat can make such a structure stable, which harmonic phonons can't show."]}, "run_times": {"this_property": ["Our DFT code, r²SCAN single point, 187 runs: from 6 s (24 atoms, 64 k-points) to 54 s (120 atoms, 9 k-points) on 16 vCPUs (AMD EPYC), summing to 60 min.", "Our DFT code, r²SCAN single point (24 atoms, 45 k-points): 14 s on 4 vCPUs (AMD EPYC).", "Our DFT code, r²SCAN DFPT permittivity and Born charges with their ground state (24 atoms, 36 k-points, further k-points of its own for the field's response): 13 s on 16 vCPUs (AMD EPYC).", "phonopy, phonon spectrum and thermal properties from given force constants (24 atoms): 8 s on 4 vCPUs (AMD EPYC).", "phonopy, phonon density of states from given force constants (24 atoms): 3 s on 4 vCPUs (AMD EPYC).", "Together these used 16 vCPU-hours."]}}